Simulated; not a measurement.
{"series": "Local modes of C_Si–v_Si(-2) across hosts", "what_changes": "the host", "about": "These values are gathered from the members' own records, and the series may have further members that aren't given here. A pair of members is compared in the methods that have both. The methods disagree on it if two put it in opposite orders, each by more than any stated margin, and it's otherwise too close to tell if one is within that margin. Signs are counted likewise. A percentage is null where the mean size is within the margin. Agreement between methods doesn't show that they're right.", "quantities": [{"quantity": "the harmonic wavenumber of the highest local vibrational mode of the defect's light atoms and their neighbours, in cm⁻¹", "methods_and_checks": ["Plane-wave PAW DFT in VASP, by finite displacements, in cells of 64 to 224 sites. Each method relaxes the defect itself, on one fixed lattice. A mode counts as local only outside the host's phonon bands, so a defect with none may still vibrate faster than one whose mode lies in a gap between them. Another method's value is for the mode that is highest in r²SCAN, though it may not be that method's own highest. It's r²SCAN's value times their ratio, which may be from a smaller cell or fewer k-points. A small v is a vacancy. For modes of heavier atoms, r²SCAN passed a check against 45 measured lines in semiconductors, with none in an oxide. It found no mode for one. Its harmonic values of the rest were 2.0% off on average and 9% at worst, and its changes between defects in one host were 8% off, with the right sign in 269 of the 270 that were over 3%. HSE06 was about 2% off, and PBEsol and RPBE 3 to 4% too low."], "members": [{"member": "4H-SiC", "note": "In r²SCAN it lies in the gap between the host's phonon bands, from 627 to 740 cm⁻¹. It's mostly a motion of the atoms about the light ones. Its spin is undecided. The defect's other atoms may have a mode that lies higher, and above the bands.", "r²SCAN": 709.0, "HSE06": 729.0, "PBEsol": 711.0, "RPBE": 711.0}, {"member": "silicon", "note": "In r²SCAN it lies 51% above the host's phonon bands. The light atom with the largest share is C (81%), which is nearest to Si at 1.86 Å and Si at 1.86 Å. Its spin is undecided.", "r²SCAN": 784.0, "HSE06": 798.0, "PBEsol": 785.0, "RPBE": 776.0}], "agreement": {"margin": 10.0, "all methods": {"on_each_member's_sign": {"agree": 2, "disagree": 0}, "on_each_pair's_order": {"agree": 1, "disagree": 0}}, "HSE06 against r²SCAN": {"on_each_member's_sign": {"agree": 2, "disagree": 0}, "on_each_pair's_order": {"agree": 1, "disagree": 0}, "mean_difference": 17.0, "mean_absolute_difference_as_percent_of_the_mean_size": 2.3, "mean_absolute_difference_in_changes_between_members_as_percent_of_their_mean_size": 8.0}, "PBEsol against r²SCAN": {"on_each_member's_sign": {"agree": 2, "disagree": 0}, "on_each_pair's_order": {"agree": 1, "disagree": 0}, "mean_difference": 1.5, "mean_absolute_difference_as_percent_of_the_mean_size": 0.2, "mean_absolute_difference_in_changes_between_members_as_percent_of_their_mean_size": 1.3}, "RPBE against r²SCAN": {"on_each_member's_sign": {"agree": 2, "disagree": 0}, "on_each_pair's_order": {"agree": 1, "disagree": 0}, "mean_difference": -3.0, "mean_absolute_difference_as_percent_of_the_mean_size": 0.7, "mean_absolute_difference_in_changes_between_members_as_percent_of_their_mean_size": 13.3}}}]}